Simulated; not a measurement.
{"property": "segregation of a dopant, solute or vacancy to a planar fault", "host": "NiAl", "host_structure": "B2", "fault": "antiphase boundary on (1 1 0), with a shift of 1/2[1 -1 1]", "guest": "Ti on a site of Ni", "series": ["Guests on sites of Ni at the antiphase boundary on (1 1 0), with a shift of 1/2[1 -1 1] in B2 NiAl"], "definition": "A segregation energy is that of the cell with the guest at a site, less that with it at the reference, 11.2 Å from the fault's middle. A negative one means that the fault binds the guest. As the clean fault relaxed, its two sides moved 0.8 Å sideways from the ideal structure's.", "method": "r²SCAN, with plane waves and PAW, in a fixed periodic cell of 144 sites, in which the faults lie 24 Å apart and the guest 8.1 Å from its images. The learned potential PET-MAD, which knows no charge, relaxed 15 starts, with the guest or its neighbours pushed off each site. r²SCAN relaxed every atom, from each ideal site, keeping each start's symmetry. The plane waves faded out smoothly about a cutoff of 480 eV, with Gaussian smearing of 0.2 eV, and energies are taken to zero width. It was relaxed on 3×3×1 k-points, and its energy is on 9×8×2. The DFT code's search for lower electronic states ran on each final structure, on the coarser mesh, and included magnetic ones. PBEsol and RPBE repeated the main sites as single points on r²SCAN's structures, at 360 and 360 eV. The structures were scaled by 0.999 for PBEsol and 1.018 for RPBE, which brings the pure host to that functional's own volume. There is no spin–orbit coupling, and no vibration or temperature. Neighbours are listed out to 3.03 Å, or to 1.22 times the nearest one's distance if that is more. The ideal sites, and any forms of the potential's, were relaxed both from a moment of 2 μB on the guest and from none.", "known_errors": "These segregation energies haven't been checked against measurements. Wider or longer cells, or denser k-meshes, moved the energies of ten substitutional solutes in nonmagnetic elemental metals by 0.005 eV (5%) on average, and at most by 0.02. Larger cells weren't tried in compounds. A search with three times the starts and no symmetry changed one of 13 cases drawn at random, none of them an interstitial, by over 0.01 eV. That was Ni in TiN, by 0.06, which can leave its site in several directions. A metal's expansion is an estimate, corrected by the finer mesh's stress and a guessed stiffness, and can differ by 0.05 Å from its relaxed structure's.", "doubts": ["Some of these results are doubtful; see the notes after them."], "segregation_energy_on_the_site_nearest_the_fault's_middle_eV": {"r2SCAN": -0.58, "PBEsol": -0.573, "RPBE": -0.502}, "agreement": "The methods agree on the sign. They span 0.078, or 14% of their mean size.", "sites": [{"height_ang": -1.04, "segregation_energy_eV": {"r2SCAN": -0.58, "PBEsol": -0.573, "RPBE": -0.502}, "r2SCAN": {"without_the_guest": {"neighbours_ang": "2 Al at 2.468, 2 Al at 2.477, 2 Al at 2.484, 1 Al at 2.497, 2 Ni at 2.673, 4 Ni at 2.864", "bader_charge_e": -1.8}, "neighbours_ang": "1 Ni at 2.487, 1 Ni at 2.492, 2 Al at 2.570, 1 Al at 2.620, 2 Al at 2.671, 2 Al at 2.684, 1 Ni at 2.815, 1 Ni at 2.823, 1 Ni at 2.844", "move_off_the_site_ang": 0.23, "segregation_on_the_coarser_mesh_eV": -0.541}}, {"height_ang": -3.07, "segregation_energy_eV": {"r2SCAN": 0.128, "PBEsol": 0.139, "RPBE": 0.127}, "r2SCAN": {"without_the_guest": {"neighbours_ang": "2 Al at 2.449, 6 Al at 2.480, 1 Ni at 2.835, 4 Ni at 2.864, 1 Ni at 2.874", "bader_charge_e": -2.0}, "neighbours_ang": "4 Al at 2.584, 4 Al at 2.595, 1 Ni at 2.743, 1 Ni at 2.821, 2 Ni at 2.861, 1 Ni at 2.867, 1 Ni at 2.876", "move_off_the_site_ang": 0.06, "bader_charge_e": 0.83, "moment_muB": 0.91, "segregation_on_the_coarser_mesh_eV": 0.147}}, {"height_ang": -5.08, "segregation_energy_eV": {"r2SCAN": -0.06}, "r2SCAN": {"without_the_guest": {"neighbours_ang": "2 Al at 2.476, 6 Al at 2.484, 1 Ni at 2.835, 2 Ni at 2.864, 3 Ni at 2.874", "bader_charge_e": -1.92}, "neighbours_ang": "4 Al at 2.594, 2 Al at 2.603, 2 Al at 2.615, 1 Ni at 2.787, 1 Ni at 2.829, 2 Ni at 2.849, 2 Ni at 2.857", "move_off_the_site_ang": 0.02, "bader_charge_e": 0.84, "moment_muB": 0.88, "segregation_on_the_coarser_mesh_eV": -0.042}}, {"height_ang": -9.14, "segregation_energy_eV": {"r2SCAN": 0.01}, "r2SCAN": {"without_the_guest": {"neighbours_ang": "8 Al at 2.481, 1 Ni at 2.856, 5 Ni at 2.864", "bader_charge_e": -1.93}, "neighbours_ang": "4 Al at 2.592, 2 Al at 2.604, 2 Al at 2.608, 2 Ni at 2.825, 1 Ni at 2.834, 1 Ni at 2.841, 2 Ni at 2.856", "move_off_the_site_ang": 0.01, "bader_charge_e": 0.84, "moment_muB": 0.91, "segregation_on_the_coarser_mesh_eV": 0.012}}, {"height_ang": -11.16, "role": "the reference", "stands_at_eV": 0.0, "r2SCAN": {"without_the_guest": {"neighbours_ang": "8 Al at 2.480, 6 Ni at 2.864", "bader_charge_e": -1.94}, "neighbours_ang": "4 Al at 2.592, 4 Al at 2.605, 2 Ni at 2.830, 2 Ni at 2.837, 2 Ni at 2.857", "move_off_the_site_ang": 0.01, "bader_charge_e": 0.83, "moment_muB": 0.92}}], "relaxation_volume_at_the_reference_from_the_cell's_pressure_r2SCAN_ang3": 9.6, "clean_fault_r2SCAN": {"energy_mJ_per_m2": 550, "expansion_along_the_normal_ang": 0.09, "volume_for_each_site_ang3": 11.79}, "perfect_crystal_r2SCAN": {"space_group": "Pm-3m (221)", "unstrained_cell_to_which_the_indices_refer": {"a_ang": 2.864, "b_ang": 2.864, "c_ang": 2.864, "alpha": 90.0, "beta": 90.0, "gamma": 90.0}, "bulk_modulus_at_fixed_shape_and_sites_GPa": 176}, "structures_r2SCAN": {"about": "The atoms are those nearest the guest, in Å from it, with z along the fault's normal.", "cell_ang": [[0.0, 8.1, 0.0], [-8.592, 0.0, 0.0], [-1.432, -2.842, 24.389]], "at_a_height_of_-1.04_ang": ["Ti 0.000 0.000 0.000", "Ni -1.407 -0.599 1.962", "Ni 1.418 -0.595 1.961", "Al -1.556 -2.034 -0.212", "Al 1.562 -2.030 -0.213", "Al 0.007 1.563 2.103", "Al -1.435 2.244 -0.188", "Al 1.442 2.242 -0.186", "Al -1.462 0.144 -2.247", "Al 1.468 0.144 -2.244", "Ni -2.808 0.130 -0.160", "Ni 2.816 0.130 -0.158", "Ni 0.002 -1.874 -2.138", "Ni 0.004 2.146 -2.176", "Al 0.006 -2.590 1.989", "Al -2.820 1.426 2.005", "Al 2.833 1.427 2.007", "Ni 0.006 -3.883 -0.172", "Al 0.006 -0.569 3.984", "Ni -2.880 -1.890 -2.225", "Ni 2.889 -1.889 -2.225", "Ni -2.873 2.167 -2.188", "Ni 2.878 2.166 -2.187", "Ni 0.003 0.170 -4.237", "Ni -1.460 3.529 1.977", "Ni 1.471 3.530 1.977", "Al -2.897 -2.615 2.028", "Al 2.908 -2.615 2.026", "Ni -1.441 1.465 4.034", "Ni 1.452 1.465 4.034"], "at_the_reference": ["Ti 0.000 0.000 0.000", "Al 1.502 -2.111 0.006", "Al -1.502 -2.111 0.006", "Al -1.501 2.114 0.005", "Al 1.502 2.114 0.006", "Al 1.498 0.005 -2.129", "Al -1.498 0.005 -2.130", "Al -1.494 0.002 2.134", "Al 1.495 0.002 2.135", "Ni 0.000 -1.994 -2.005", "Ni 0.001 2.001 -2.003", "Ni 0.000 -1.998 2.013", "Ni 0.000 1.998 2.014", "Ni 2.857 0.002 0.007", "Ni -2.857 0.002 0.005", "Ni 0.000 -4.048 0.006", "Ni -2.880 -2.028 -2.047", "Ni 2.881 -2.028 -2.047", "Ni 2.882 2.037 -2.049", "Ni -2.881 2.032 2.056", "Ni -2.883 2.038 -2.049", "Ni 2.882 2.032 2.056", "Ni -2.880 -2.032 2.058", "Ni 2.882 -2.033 2.057", "Ni 0.001 0.008 -4.099", "Ni 0.000 0.009 4.102"]}, "notes_on_the_results": {"doubts": ["In PBEsol the largest moments at the main sites are 0, 0 and 0 μB, unlike r²SCAN's, so its energies are of another magnetic state.", "In RPBE the largest moments at the main sites are 0, 0 and 0.35 μB, unlike r²SCAN's, so its energies are of another magnetic state."]}, "run_times": ["r²SCAN relaxation of the perfect crystal, in the DFT code (2 atoms): 16 s on 8 vCPUs (AMD EPYC).", "a search of a boundary's structures on the learned potential PET-MAD (24 atoms): 40 s on 16 vCPUs (AMD EPYC).", "r²SCAN relaxation of a fault, with single points of it and of the perfect crystal, in the DFT code (24 atoms): 543 s on 16 vCPUs (AMD EPYC).", "a search of a guest's sites and forms on the learned potential PET-MAD (144 atoms): 55 s on 16 vCPUs (AMD EPYC).", "r²SCAN runs of the wide cell without a guest, in the DFT code, 2 runs (144 atoms): 260 to 497 s each on 16 vCPUs (AMD EPYC).", "r²SCAN relaxation and single point of a guest at one site, in the DFT code (144 atoms): 1,518 s on 32 vCPUs (Intel Xeon).", "r²SCAN relaxation and single point of a guest at one site, in the DFT code, 4 runs (144 atoms): 159 to 169 s each on one H200.", "r²SCAN relaxation and single point of a guest at one site, in the DFT code, 5 runs (144 atoms): 81 to 98 s each on one H100.", "PBEsol search for the perfect crystal's volume, in the DFT code (2 atoms): 5 s on 8 vCPUs (AMD EPYC).", "PBEsol single points on r²SCAN's structures, in the DFT code (144 atoms): 40 s on one H100.", "PBEsol single points on r²SCAN's structures, in the DFT code (144 atoms): 1,158 s on 16 vCPUs (Intel Xeon).", "PBEsol single points on r²SCAN's structures, in the DFT code (144 atoms): 705 s on 32 vCPUs (AMD EPYC).", "RPBE search for the perfect crystal's volume, in the DFT code (2 atoms): 7 s on 8 vCPUs (AMD EPYC).", "RPBE single points on r²SCAN's structures, in the DFT code (144 atoms): 75 s on one H100.", "RPBE single points on r²SCAN's structures, in the DFT code (144 atoms): 811 s on 16 vCPUs (Intel Xeon).", "RPBE single points on r²SCAN's structures, in the DFT code (144 atoms): 1,465 s on 32 vCPUs (AMD EPYC)."]}